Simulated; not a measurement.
{"formula": "Fr2RbScBr6", "space_group": "Fm-3m", "property": "orbital make-up of the electronic states", "method": {"name": "r²SCAN+rVV10, with Löwdin's projections of the states", "program": "our DFT code", "known_error": "In our tests on 61 crystals, our DFT code and VASP agreed within 0.05 eV on a centre and 1 point on a share nine times in ten, but another choice of orbitals often changes a share by 10 to 60% of itself, and typically moves a centre by 0.1 eV, or by 0.3 for an early metal's d and 0.7 for a metal's p."}, "notes": ["Our DFT code projects the states on free atoms' orbitals, made orthogonal by Löwdin's method, and our own script averages over energy, so counts and shares are approximate.", "A shell's centre is the mean energy of the middle 80% of its filled states, over all its element's atoms, and its marks are the means around their 10% and 90% points. Its count includes its share of the bonds, so a formally empty shell has one too.", "Energies are from the valence-band top, and states are counted down to −17 eV. A shell may have gaps between its marks, so its centre is a mean and needn't be a level. Weight in a distant band can pull a mark far out, and the centre too.", "The shares of the highest filled and the lowest empty state are means over any states that are degenerate with them. Those within 0.3 eV can differ, since a flatter band nearby can outweigh that state.", "The rest of the states lies in shells that aren't named, such as most elements' outer s, or in no orbital, as between the atoms. Most metals' empty p shells aren't projected on, so their neighbours' counts and shares take in part of that weight.", "The d shell of Sc is wide enough to take in part of the neighbours' states, so its weight in the filled states can be too high.", "These states are calculated without spin–orbit coupling, which would split Br 4p and Rb 4p.", "The remaining notes are on the crystal's structure and ground state.", "Nearly all the compounds of Fr from which the hull is built are copies of like elements' compounds, so a missing competing phase is likelier than usual.", "The gap of a halide in r²SCAN+rVV10 is typically 25 to 35% too narrow, by our tests."], "structure": {"cell": {"a": 11.619}, "sites": [["Fr", "8c", 0.25, 0.25, 0.25], ["Rb", "4a", 0, 0, 0], ["Sc", "4b", 0.5, 0.5, 0.5], ["Br", "24e", 0.2734, 0, 0]], "relaxed_in": "r²SCAN+rVV10", "starting_structure": "a guess, made by putting other elements into another crystal's structure, with its cell estimated from like compounds, by learned potentials and a fit to DFT's volumes"}, "values": {"filled_shells": {"Rb 4p": {"electrons_per_atom": 6.0, "centre_eV": -8.93, "lower_mark_eV": -9.0, "upper_mark_eV": -8.9}, "Sc 3d": {"electrons_per_atom": 1.5, "centre_eV": null, "lower_mark_eV": null, "upper_mark_eV": -1.5}, "Br 4p": {"electrons_per_atom": 5.6, "centre_eV": -1.07, "lower_mark_eV": -2.0, "upper_mark_eV": -0.2}}, "shares_within_0.3_eV_of_the_valence_band_top_percent": {"Br 4p": 99, "the rest": 1}, "shares_within_0.3_eV_of_the_conduction_band_bottom_percent": {"Sc 3d": 86, "Br 4p": 9, "the rest": 5}, "shares_of_the_highest_filled_state_percent": {"Br 4p": 100}, "shares_of_the_lowest_empty_state_percent": {"Sc 3d": 86, "Br 4p": 4, "the rest": 10}}, "ground_state": {"method": "r²SCAN+rVV10", "program": "our DFT code", "energy_above_hull_meV_per_atom": 24, "magnetic_order": "none"}, "notes_on_the_results": {"notes": ["Part of Sc 3d lies far down, among the s bands, which pull its lower mark down to −8.7 eV, and can pull its centre too, which comes out at −1.86 eV, so neither is given as a value.", "The highest energy at which Rb 4p holds most of the states is −8.90 eV, and the next band begins 3.15 eV above that."]}, "run_times": {"this_property": ["Our DFT code, r²SCAN+rVV10 single point with density of states (10 atoms, 4×4×4 k-mesh, 9×9×9 k-mesh for the density of states): 21 s on 16 vCPUs (Intel Xeon)."]}}